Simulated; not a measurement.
{"material": "Pm-3m LuMg(110) on Fm-3m PbSe(110)", "family": "metals on semiconductors and insulators", "design": {"substrate": "PbSe", "film": "LuMg", "fit": 1}, "method": "One abrupt interface between two stoichiometric slabs in vacuum, at 0 K, with the film strained to the substrate. Indices are on the axes of each space group's standard setting. Each crystal was relaxed beforehand in r²SCAN+rVV10 in VASP. The learned potential PET-MAD ranked its faces and endings, and with D3 chose the arrangement, and but for magnetic metals and some other magnets set the film's thinning and inner displacements and each slab's far face, which DFT holds as they are. r²SCAN+rVV10 in our DFT code (PAW, 480 eV, dipole correction) relaxed up to 6 Å on each side of the interface, and the same atoms of each slab alone, for up to three pairs of endings. The values are those of the pair with the highest work of separation less the cost of its two cuts, which is the potential's less what the bare slabs gain in DFT. Band edges are those of the unstrained bulk crystals in HSE06, plus any spin–orbit shift, lined up by the atoms' potentials in each slab's middle, and followed to the interface along any field there. The spin–orbit shifts of PbSe are HSE06's own, on that build. They're how far the whole zone's edges move, against the mean potential, when the coupling is turned on.", "check_against_measurements": {"summary": "The barriers were compared with published measurements on 249 pairs, whatever face was measured and with a pair's two barriers related by its measured gap, and were 0.45 eV off for electrons and 0.53 for holes (root mean square), with the largest misses on wide gaps. Their differences between two substrates under one metal beat predicting none, though for electrons only narrowly without the gaps of over 5 eV, but those between two metals on one substrate didn't: they were 0.44 eV off against 0.38, though 70% of those measured at 0.2 eV or more had the right sign. The works were compared with those of 62 pairs, mostly from liquid drops on ceramics or glass and then raised by 28% (the median by which the solid metals' calculated surface energies exceed their liquids' measured surface tensions), and were 0.76 J/m² too high on average, most of all on nitrides, SiC and diamond, and their differences were worse than predicting none (1.04 against 0.54 J/m²). The dipole is unchecked. Where two metals' barriers were calculated to differ by 0.65 eV or more, the measured difference was typically a third of that, so a ranking of metals is the calculation's, and may not hold in real contacts. The 25 electron barriers that were calculated at 0.6 eV or less, with 1.5 eV or more for holes, were 0.5 eV too low on average. About a fifth of the library was added after this comparison: most of its magnets, ordered alloys and semimetals, every crystal of over 24 atoms, and those with Pr, Nd or a noble gas. Eleven electron barriers with those metals, seven of them Cr's, were then 0.77 eV off, or 0.43 without Cr on BN, which was 2.2 eV too low. Three more were stopped unfinished.", "properties": {"electron barrier": {"bar": "missed, with an error in a change of substrate of 0.63 eV, against a bar of 0.40 and 1.31 for predicting no change", "least_change_taken_as_resolved": "0.65 eV"}, "hole barrier": {"bar": "missed, with an error in a change of substrate of 0.80 eV, against a bar of 0.40 and 1.71 for predicting no change", "least_change_taken_as_resolved": "0.8 eV"}}, "failed": {"a barrier's change between two metals on one substrate": "an error of 0.44 eV, against a bar of 0.40 and 0.38 for predicting no change", "work of separation": "an error in a change of 1.04 J/m², against a bar of 0.45 and 0.54 for predicting no change"}}, "known_limit": "Against measurements of liquid metals on crystals with a gap, this method's works of separation did worse than predicting no change. They are those of ideal, clean faces, and can be many times the measured ones, above all on diamond, SiC and nitrides. Where our DFT code holds a lanthanide's 4f shell in the core, it uses pslibrary's PAW files with an added f projector. That projector was set by agreement with VASP, so a repeat in VASP isn't wholly independent. Our DFT code often warns that a k-mesh, which is shifted off Γ, lacks the crystal's symmetry. For 107 bulk crystals with that warning, the HSE06 gaps were within 0.1 eV of VASP's. Its effect on the slabs is untested.", "warnings": ["The 4f electrons of Lu are held in the core, as for a trivalent atom, by pslibrary's PAW files with an added f projector that was set by agreement with VASP.", "Nothing tests how far the two crystals would react in time, or whether this interface could be grown. Other faces, endings or oxygen contents can give very different values."], "caution": "Some of these results are doubtful; see the notes after them.", "substrate": {"formula": "PbSe", "space_group": "Fm-3m", "lattice_lengths_A": [6.145, 6.145, 6.145], "face": "(110)", "cells_in_the_ending": 1, "outer_planes_before_relaxing": "PbSe, PbSe at 2.2 Å", "on_the_relaxed_bare_face": "each element's outermost atom lies at a depth of 0.0 Å for Se and 0.0 Å for Pb", "hse06_gap_eV": 0.15, "r2scan_rvv10_gap_without_spin_orbit_coupling_eV": 0.57, "spin_orbit_coupling_included": true, "bare_ionisation_energy_eV": 4.62, "bare_electron_affinity_eV": 4.47}, "film": {"formula": "LuMg", "space_group": "Pm-3m", "lattice_lengths_A": [3.71, 3.71, 3.71], "face": "(110)", "cells_in_the_ending": 1, "outer_planes_before_relaxing": "LuMg, LuMg at 2.6 Å", "on_the_relaxed_bare_face": "each element's outermost atom lies at a depth of 0.0 Å for Mg and 0.3 Å for Lu", "note": "The lattice lengths are the unstrained crystal's, and the bare levels the strained film's.", "bare_work_function_eV": 3.85}, "fit": "4 cells of LuMg(110) on 3 of PbSe(110), with [001] along [1-1-2], in 80.1 Å² and 106 atoms; the film is strained by +1.4% and +1.4% in the plane and −0.5% along its normal", "values": {"electron_barrier_eV": null, "hole_barrier_eV": null, "work_of_separation_J_per_m2": 1.87, "shortest_distance_across_A": 2.55, "interface_dipole_eV": null}, "standard_errors": {"electron_barrier_eV": null, "hole_barrier_eV": null, "interface_dipole_eV": null}, "definitions": {"electron_barrier_eV": "The substrate's conduction edge less the Fermi level.", "hole_barrier_eV": "The Fermi level less the substrate's valence edge.", "work_of_separation_J_per_m2": "The energy to part the interface into two relaxed slabs, with the film still strained.", "shortest_distance_across_A": "The shortest distance between an atom of the substrate and one of the film.", "interface_dipole_eV": "How far joining raises the film's levels against the substrate's, from where a common vacuum level puts them.", "standard_errors": "Rough allowances for tied endings, a field in a slab, charge in r²SCAN's bands or a semimetal's gap on the k-mesh. They aren't statistical, and leave out the method's own error."}, "search": ["the learned potential PET-MAD, with D3's dispersion, relaxed 32 placings, and has a work of separation of 1.83 J/m² for this one", "PbSe ends, before relaxing and in one cell of its face, in PbSe, PbSe at 2.2 Å", "LuMg ends, before relaxing and in one cell of its face, in LuMg, LuMg at 2.6 Å"], "other_endings": [], "bonding": "shortest distance across 2.55 Å (Mg–Se, the film's atom first); contacts within 1.17 times their covalent radii and 0.7 Å of both atoms' shortest: Mg–Se 5.0 per nm² at 2.55–2.73 Å, Lu–Se 7.5 per nm² at 2.66–2.85 Å, Mg–Pb 2.5 per nm² at 3.14–3.23 Å, Lu–Pb 5.0 per nm² at 3.18–3.39 Å", "structure": {"cell_A": [[4.345, 6.145, 0.0], [-8.69, 6.145, 0.0], [0.0, 0.0, 48.0]], "symbols": "Pb Se Pb Se Pb Se Pb Se Pb Se Pb Se Pb Se Pb Se Pb Se Pb Se Pb Se Pb Se Pb Se Pb Se Pb Se Pb Se Pb Se Pb Se Pb Se Pb Se Pb Se Pb Se Pb Se Pb Se Pb Se Pb Se Pb Se Pb Se Pb Se Pb Se Pb Se Pb Se Pb Se Lu Mg Lu Mg Lu Mg Lu Mg Lu Mg Lu Mg Lu Mg Lu Mg Lu Mg Lu Mg Lu Mg Lu Mg Lu Mg Lu Mg Lu Mg Lu Mg Lu Mg Lu Mg Lu Mg Lu Mg", "substrate_atoms": 66, "positions_from_the_learned_potential_A": [[-4.34, 6.34, 6.82], [-4.35, 9.13, 6.79], [-2.18, 9.23, 8.73], [-2.17, 6.14, 8.75], [-4.34, 6.17, 11.14], [-4.34, 9.18, 11.14], [-2.17, 9.22, 13.22], [-2.17, 6.14, 13.22], [-4.35, 6.14, 15.39], [-4.35, 9.22, 15.39], [-2.17, 9.22, 17.56], [-2.17, 6.14, 17.56], [-4.35, 6.14, 19.74], [-4.35, 9.22, 19.74], [-2.17, 9.22, 21.91], [-2.17, 6.14, 21.91], [-4.38, 6.15, 24.15], [-4.36, 9.22, 24.21], [-2.13, 9.02, 26.1], [-2.16, 6.19, 26.22], [-4.42, 4.87, 28.3], [-4.97, 7.85, 29.14], [0.0, 0.2, 6.82], [-0.0, 2.99, 6.79], [2.17, 3.08, 8.73], [-6.52, 6.14, 8.75], [0.0, 0.03, 11.14], [0.0, 3.04, 11.14], [2.17, 3.07, 13.22], [-6.52, 6.14, 13.22], [0.0, 0.0, 15.39], [0.0, 3.07, 15.39], [2.17, 3.07, 17.56], [-6.52, 6.14, 17.56], [0.0, 0.0, 19.74], [0.0, 3.07, 19.74], [2.17, 3.07, 21.91], [-6.52, 6.14, 21.91], [4.32, 6.14, 24.19], [0.02, 3.09, 24.22], [2.11, 3.07, 26.4], [-6.62, 6.25, 26.21], [-3.79, 10.7, 28.25], [-0.08, 1.81, 29.64], [0.0, 6.34, 6.82], [-0.0, 9.13, 6.79], [-2.18, 3.08, 8.73], [2.17, 6.14, 8.75], [0.0, 6.17, 11.14], [0.0, 9.18, 11.14], [-2.17, 3.07, 13.22], [2.17, 6.14, 13.22], [0.0, 6.14, 15.39], [-4.35, 3.07, 15.39], [-2.17, 3.07, 17.56], [2.17, 6.14, 17.56], [0.0, 6.14, 19.74], [-4.35, 3.07, 19.74], [-2.17, 3.07, 21.91], [2.17, 6.14, 21.91], [0.04, 6.13, 24.2], [-4.31, 3.09, 24.06], [-2.13, 2.87, 26.25], [2.23, 6.16, 26.23], [-0.36, 4.69, 28.31], [0.39, 8.09, 29.04], [-6.61, 6.39, 41.02], [-3.35, 6.39, 41.21], [-4.44, 4.85, 38.64], [-5.52, 7.92, 38.54], [-6.61, 6.39, 36.01], [-3.35, 6.39, 36.01], [-4.43, 4.84, 33.36], [-5.61, 7.84, 33.44], [-6.69, 6.35, 30.71], [-3.35, 6.38, 30.8], [-2.26, 3.32, 41.02], [1.0, 3.32, 41.21], [-0.09, 1.78, 38.64], [-1.17, 4.85, 38.54], [-2.27, 3.32, 36.01], [0.99, 3.32, 36.01], [-0.11, 1.76, 33.33], [-1.19, 4.76, 33.47], [-2.23, 3.31, 30.72], [1.21, 3.59, 30.91], [-4.43, 9.46, 41.02], [-1.17, 9.46, 41.21], [-2.26, 7.92, 38.64], [-3.34, 11.0, 38.54], [-4.44, 9.46, 36.01], [-1.18, 9.46, 36.01], [-2.26, 7.91, 33.45], [-3.29, 11.1, 33.51], [-4.29, 9.43, 31.19], [-1.23, 9.45, 30.75], [-0.09, 6.39, 41.02], [3.17, 6.39, 41.21], [2.08, 4.85, 38.64], [1.0, 7.92, 38.54], [-0.09, 6.39, 36.01], [3.16, 6.39, 36.01], [2.1, 4.87, 33.5], [1.04, 7.97, 33.42], [-0.21, 6.41, 31.04], [2.99, 6.03, 30.75]], "relaxed_positions_A": [[-4.34, 6.34, 6.82], [-4.35, 9.13, 6.79], [-2.18, 9.23, 8.73], [-2.17, 6.14, 8.75], [-4.34, 6.17, 11.14], [-4.34, 9.18, 11.14], [-2.17, 9.22, 13.22], [-2.17, 6.14, 13.22], [-4.35, 6.14, 15.39], [-4.35, 9.22, 15.39], [-2.17, 9.22, 17.56], [-2.17, 6.14, 17.56], [-4.35, 6.14, 19.74], [-4.35, 9.22, 19.74], [-2.17, 9.22, 21.91], [-2.17, 6.14, 21.91], [-4.36, 6.09, 24.11], [-4.36, 9.2, 24.22], [-2.14, 9.02, 26.13], [-2.16, 6.18, 26.21], [-4.29, 4.89, 28.2], [-5.0, 7.82, 29.14], [0.0, 0.2, 6.82], [-0.0, 2.99, 6.79], [2.17, 3.08, 8.73], [-6.52, 6.14, 8.75], [0.0, 0.03, 11.14], [0.0, 3.04, 11.14], [2.17, 3.07, 13.22], [-6.52, 6.14, 13.22], [0.0, 0.0, 15.39], [0.0, 3.07, 15.39], [2.17, 3.07, 17.56], [-6.52, 6.14, 17.56], [0.0, 0.0, 19.74], [0.0, 3.07, 19.74], [2.17, 3.07, 21.91], [-6.52, 6.14, 21.91], [4.33, 6.08, 24.19], [0.02, 3.07, 24.21], [2.15, 3.0, 26.34], [-6.6, 6.21, 26.24], [-3.8, 10.69, 28.26], [-0.13, 1.85, 29.58], [0.0, 6.34, 6.82], [-0.0, 9.13, 6.79], [-2.18, 3.08, 8.73], [2.17, 6.14, 8.75], [0.0, 6.17, 11.14], [0.0, 9.18, 11.14], [-2.17, 3.07, 13.22], [2.17, 6.14, 13.22], [0.0, 6.14, 15.39], [-4.35, 3.07, 15.39], [-2.17, 3.07, 17.56], [2.17, 6.14, 17.56], [0.0, 6.14, 19.74], [-4.35, 3.07, 19.74], [-2.17, 3.07, 21.91], [2.17, 6.14, 21.91], [0.06, 6.09, 24.18], [-4.31, 3.09, 24.07], [-2.12, 2.8, 26.18], [2.22, 6.11, 26.25], [-0.41, 4.72, 28.28], [0.37, 8.1, 29.03], [-6.62, 6.4, 41.1], [-3.36, 6.4, 41.3], [-4.45, 4.86, 38.72], [-5.53, 7.93, 38.62], [-6.63, 6.4, 36.09], [-3.37, 6.4, 36.09], [-4.44, 4.84, 33.42], [-5.61, 7.85, 33.45], [-6.74, 6.36, 30.67], [-3.42, 6.38, 30.83], [-2.28, 3.32, 41.1], [0.98, 3.32, 41.3], [-0.11, 1.78, 38.72], [-1.19, 4.86, 38.62], [-2.28, 3.32, 36.09], [0.98, 3.32, 36.09], [-0.14, 1.75, 33.34], [-1.19, 4.77, 33.48], [-2.24, 3.29, 30.73], [1.19, 3.57, 30.9], [-4.45, 9.47, 41.1], [-1.19, 9.47, 41.3], [-2.28, 7.93, 38.72], [-3.36, 11.0, 38.62], [-4.45, 9.47, 36.09], [-1.2, 9.47, 36.09], [-2.27, 7.92, 33.47], [-3.31, 11.11, 33.52], [-4.29, 9.45, 31.15], [-1.18, 9.49, 30.75], [-0.1, 6.4, 41.1], [3.16, 6.4, 41.3], [2.07, 4.86, 38.72], [0.99, 7.93, 38.62], [-0.11, 6.4, 36.09], [3.15, 6.4, 36.09], [2.1, 4.88, 33.5], [1.01, 7.97, 33.45], [-0.25, 6.43, 31.01], [2.95, 6.06, 30.68]], "largest_force_eV_per_A": 0.029}, "notes_on_the_results": {"warnings": ["Spin–orbit coupling may close or invert PbSe's gap, so its edges may be out by a few tenths of an eV.", "The joined cell has rearranged, moving an atom of Pb in PbSe by 1.7 Å, and another search could end elsewhere.", "The crystals have begun to react or mix, and the values include that. These atoms have lost at least half of their shortest bonds to their own crystal, and are bonded to the other: 1 Se of PbSe (from Pb to Mg).", "The comparison with measurements had no search of the whole zone, and took every spin–orbit shift from r²SCAN, so it doesn't test how the edges of PbSe are found here."], "why_null": "Values of electron_barrier_eV, hole_barrier_eV and interface_dipole_eV that aren't known to be sound are left out."}, "run_times": ["structure search with the learned potential PET-MAD and D3 (106 atoms): 130 s on 16 vCPUs (Intel Xeon).", "r²SCAN+rVV10 potentials and edges of a bulk crystal in our DFT code (2 atoms): 4 s on 16 vCPUs (AMD EPYC).", "HSE06 band edges of a bulk crystal in our DFT code (2 atoms): 6 s on 16 vCPUs (AMD EPYC).", "r²SCAN+rVV10 relaxation of a slab in our DFT code, 2 runs (40 to 106 atoms): 44 to 821 s each on 16 vCPUs (AMD EPYC).", "r²SCAN+rVV10 single point of a slab in our DFT code, 2 runs (40 to 106 atoms): 81 to 3,036 s each on 16 vCPUs (AMD EPYC).", "r²SCAN+rVV10 relaxation of a slab in our DFT code (66 atoms): 35 s on 16 vCPUs (AMD EPYC).", "r²SCAN+rVV10 single point of a slab in our DFT code (66 atoms): 118 s on 16 vCPUs (AMD EPYC).", "HSE06 band edges of PbSe, at listed points and over the zone, in our DFT code (2 atoms): 9 s on 16 vCPUs (Intel Xeon).", "HSE06 band edges of PbSe over the zone, without and with spin–orbit coupling, each started from r²SCAN, in our DFT code (2 atoms): 41 s on 16 vCPUs (Intel Xeon)."]}